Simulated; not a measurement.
{"series": "Diffusion of C along grain boundaries of Ru (hcp)", "what_changes": "the boundary", "about": "These values are gathered from the members' own records, and the series may have further members that aren't given here. A pair of members is compared in the methods that have both. The methods disagree on it if two put it in opposite orders, each by more than any stated margin, and it's otherwise too close to tell if one is within that margin. Signs are counted likewise. A percentage is null where the mean size is within the margin. Agreement between methods doesn't show that they're right.", "quantities": [{"quantity": "activation energy in the easiest direction, in eV", "methods_and_checks": ["r²SCAN forms and saddles in the DFT code, from a learned potential's search, with the other methods as single points on those structures, scaled to their own lattices. They're at 0 K, with one defect in a small periodic cell. Each activation energy counts from the lowest state in its own cell, so a boundary that binds the mover can have a higher one than the crystal and still carry more. H, B, C, N and O were made to travel only as interstitials. This sort missed its lab check, of activation energies in metals. Differences between guests in one metal were off by 0.41 eV, or 148% of their measured size. Differences between metals' self-diffusion were off by 0.50 eV, or 54% of their measured size. Most guests' measurements are of the triple product, which includes segregation, and were compared with the route's top over the guest in the perfect crystal. The median of three of our higher-energy boundaries stood for a polycrystal. Each was taken in its easiest direction, though a real polycrystal needs the harder ones too."], "members": [{"member": "Σ13 (31-40)[0001] symmetric tilt boundary", "r²SCAN": 0.74, "PBEsol": 0.89, "RPBE": 0.68}, {"member": "(10-11)[1-210] symmetric tilt boundary", "r²SCAN": 1.01, "PBEsol": 1.11, "RPBE": 0.97}, {"member": "(11-22)[1-100] symmetric tilt boundary", "r²SCAN": 1.56, "PBEsol": 1.81, "RPBE": 1.49}, {"member": "(10-13)[1-210] symmetric tilt boundary", "r²SCAN": 1.6, "PBEsol": 1.82, "RPBE": 1.51}, {"member": "(10-12)[1-210] symmetric tilt boundary", "r²SCAN": 0.82, "PBEsol": 0.91, "RPBE": 0.77}, {"member": "(11-21)[1-100] symmetric tilt boundary", "r²SCAN": 1.09, "PBEsol": 1.23, "RPBE": 1.04}, {"member": "(20-21)[1-210] symmetric tilt boundary", "r²SCAN": 0.89, "PBEsol": 0.97, "RPBE": 0.84}, {"member": "Σ7 (0001) twist boundary", "r²SCAN": 1.89, "PBEsol": 2.04, "RPBE": 1.77}, {"member": "Σ7 (21-30)[0001] symmetric tilt boundary", "r²SCAN": 0.72, "PBEsol": 0.79, "RPBE": 0.68}, {"member": "(11-23)[1-100] symmetric tilt boundary", "r²SCAN": 0.41, "PBEsol": 0.55, "RPBE": 0.4}, {"member": "(21-31) twin boundary", "r²SCAN": 0.42, "PBEsol": 0.53, "RPBE": 0.38}, {"member": "(11-24)[1-100] symmetric tilt boundary", "r²SCAN": 1.35, "PBEsol": 1.47, "RPBE": 1.25}], "agreement": {"margin": 0.05, "all methods": {"on_each_member's_sign": {"agree": 12, "disagree": 0}, "on_each_pair's_order": {"agree": 62, "disagree": 0, "too_close_to_tell": 4}}, "PBEsol against r²SCAN": {"on_each_member's_sign": {"agree": 12, "disagree": 0}, "on_each_pair's_order": {"agree": 62, "disagree": 0, "too_close_to_tell": 4}, "mean_difference": 0.135, "mean_absolute_difference_as_percent_of_the_mean_size": 13.0, "mean_absolute_difference_in_changes_between_members_as_percent_of_their_mean_size": 10.9}, "RPBE against r²SCAN": {"on_each_member's_sign": {"agree": 12, "disagree": 0}, "on_each_pair's_order": {"agree": 63, "disagree": 0, "too_close_to_tell": 3}, "mean_difference": -0.06, "mean_absolute_difference_as_percent_of_the_mean_size": 5.8, "mean_absolute_difference_in_changes_between_members_as_percent_of_their_mean_size": 6.2}}}, {"quantity": "segregation energy of the lowest state, in eV (negative where it's bound)", "methods_and_checks": ["r²SCAN forms and saddles in the DFT code, from a learned potential's search, with the other methods as single points on those structures, scaled to their own lattices. They're at 0 K, with one defect in a small periodic cell. Each activation energy counts from the lowest state in its own cell, so a boundary that binds the mover can have a higher one than the crystal and still carry more. H, B, C, N and O were made to travel only as interstitials. This sort missed its lab check, of activation energies in metals. Differences between guests in one metal were off by 0.41 eV, or 148% of their measured size. Differences between metals' self-diffusion were off by 0.50 eV, or 54% of their measured size. Most guests' measurements are of the triple product, which includes segregation, and were compared with the route's top over the guest in the perfect crystal. The median of three of our higher-energy boundaries stood for a polycrystal. Each was taken in its easiest direction, though a real polycrystal needs the harder ones too."], "members": [{"member": "Σ13 (31-40)[0001] symmetric tilt boundary", "r²SCAN": -1.22, "PBEsol": -1.3, "RPBE": -1.06}, {"member": "(10-11)[1-210] symmetric tilt boundary", "r²SCAN": -0.45, "PBEsol": -0.46, "RPBE": -0.38}, {"member": "(11-22)[1-100] symmetric tilt boundary", "r²SCAN": -0.87, "PBEsol": -0.98, "RPBE": -0.79}, {"member": "(10-13)[1-210] symmetric tilt boundary", "r²SCAN": -1.33, "PBEsol": -1.43, "RPBE": -1.19}, {"member": "(10-12)[1-210] symmetric tilt boundary", "r²SCAN": -0.82, "PBEsol": -0.84, "RPBE": -0.7}, {"member": "(11-21)[1-100] symmetric tilt boundary", "r²SCAN": -0.34, "PBEsol": -0.32, "RPBE": -0.3}, {"member": "(20-21)[1-210] symmetric tilt boundary", "r²SCAN": -1.26, "PBEsol": -1.34, "RPBE": -1.15}, {"member": "Σ7 (0001) twist boundary", "r²SCAN": -1.35, "PBEsol": -1.35, "RPBE": -1.21}, {"member": "Σ7 (21-30)[0001] symmetric tilt boundary", "r²SCAN": -1.29, "PBEsol": -1.3, "RPBE": -1.13}, {"member": "(11-23)[1-100] symmetric tilt boundary", "r²SCAN": -1.21, "PBEsol": -1.28, "RPBE": -1.06}, {"member": "(21-31) twin boundary", "r²SCAN": -1.44, "PBEsol": -1.57, "RPBE": -1.26}, {"member": "(11-24)[1-100] symmetric tilt boundary", "r²SCAN": -1.42, "PBEsol": -1.47, "RPBE": -1.26}], "agreement": {"margin": 0.05, "all methods": {"on_each_member's_sign": {"agree": 12, "disagree": 0}, "on_each_pair's_order": {"agree": 49, "disagree": 0, "too_close_to_tell": 17}}, "PBEsol against r²SCAN": {"on_each_member's_sign": {"agree": 12, "disagree": 0}, "on_each_pair's_order": {"agree": 52, "disagree": 0, "too_close_to_tell": 14}, "mean_difference": -0.0533, "mean_absolute_difference_as_percent_of_the_mean_size": 5.2, "mean_absolute_difference_in_changes_between_members_as_percent_of_their_mean_size": 14.1}, "RPBE against r²SCAN": {"on_each_member's_sign": {"agree": 12, "disagree": 0}, "on_each_pair's_order": {"agree": 55, "disagree": 0, "too_close_to_tell": 11}, "mean_difference": 0.126, "mean_absolute_difference_as_percent_of_the_mean_size": 11.6, "mean_absolute_difference_in_changes_between_members_as_percent_of_their_mean_size": 12.0}}}, {"quantity": "activation energy in the easiest direction less the perfect crystal's, in eV", "methods_and_checks": ["r²SCAN forms and saddles in the DFT code, from a learned potential's search, with the other methods as single points on those structures, scaled to their own lattices. They're at 0 K, with one defect in a small periodic cell. Each activation energy counts from the lowest state in its own cell, so a boundary that binds the mover can have a higher one than the crystal and still carry more. H, B, C, N and O were made to travel only as interstitials. This sort missed its lab check, of activation energies in metals. Differences between guests in one metal were off by 0.41 eV, or 148% of their measured size. Differences between metals' self-diffusion were off by 0.50 eV, or 54% of their measured size. Most guests' measurements are of the triple product, which includes segregation, and were compared with the route's top over the guest in the perfect crystal. The median of three of our higher-energy boundaries stood for a polycrystal. Each was taken in its easiest direction, though a real polycrystal needs the harder ones too."], "members": [{"member": "Σ13 (31-40)[0001] symmetric tilt boundary", "r²SCAN": -0.72, "PBEsol": -0.69, "RPBE": -0.72}, {"member": "(10-11)[1-210] symmetric tilt boundary", "r²SCAN": -0.44, "PBEsol": -0.46, "RPBE": -0.42}, {"member": "(11-22)[1-100] symmetric tilt boundary", "r²SCAN": 0.1, "PBEsol": 0.23, "RPBE": 0.09}, {"member": "(10-13)[1-210] symmetric tilt boundary", "r²SCAN": 0.15, "PBEsol": 0.24, "RPBE": 0.12}, {"member": "(10-12)[1-210] symmetric tilt boundary", "r²SCAN": -0.64, "PBEsol": -0.67, "RPBE": -0.63}, {"member": "(11-21)[1-100] symmetric tilt boundary", "r²SCAN": -0.37, "PBEsol": -0.35, "RPBE": -0.35}, {"member": "(20-21)[1-210] symmetric tilt boundary", "r²SCAN": -0.56, "PBEsol": -0.61, "RPBE": -0.56}, {"member": "Σ7 (0001) twist boundary", "r²SCAN": 0.43, "PBEsol": 0.46, "RPBE": 0.37}, {"member": "Σ7 (21-30)[0001] symmetric tilt boundary", "r²SCAN": -0.74, "PBEsol": -0.79, "RPBE": -0.72}, {"member": "(11-23)[1-100] symmetric tilt boundary", "r²SCAN": -1.04, "PBEsol": -1.03, "RPBE": -1.0}, {"member": "(21-31) twin boundary", "r²SCAN": -1.04, "PBEsol": -1.05, "RPBE": -1.01}, {"member": "(11-24)[1-100] symmetric tilt boundary", "r²SCAN": -0.11, "PBEsol": -0.11, "RPBE": -0.15}], "agreement": {"margin": 0.05, "all methods": {"on_each_member's_sign": {"agree": 12, "disagree": 0}, "on_each_pair's_order": {"agree": 62, "disagree": 0, "too_close_to_tell": 4}}, "PBEsol against r²SCAN": {"on_each_member's_sign": {"agree": 12, "disagree": 0}, "on_each_pair's_order": {"agree": 62, "disagree": 0, "too_close_to_tell": 4}, "mean_difference": 0.0125, "mean_absolute_difference_as_percent_of_the_mean_size": 7.4, "mean_absolute_difference_in_changes_between_members_as_percent_of_their_mean_size": 10.9}, "RPBE against r²SCAN": {"on_each_member's_sign": {"agree": 12, "disagree": 0}, "on_each_pair's_order": {"agree": 63, "disagree": 0, "too_close_to_tell": 3}, "mean_difference": 0.0, "mean_absolute_difference_as_percent_of_the_mean_size": 4.4, "mean_absolute_difference_in_changes_between_members_as_percent_of_their_mean_size": 6.3}}}, {"quantity": "activation energy of that mover's dilute flux in the easiest direction less the perfect crystal's, in eV (with the segregation energy counted)", "methods_and_checks": ["r²SCAN forms and saddles in the DFT code, from a learned potential's search, with the other methods as single points on those structures, scaled to their own lattices. They're at 0 K, with one defect in a small periodic cell. Each activation energy counts from the lowest state in its own cell, so a boundary that binds the mover can have a higher one than the crystal and still carry more. H, B, C, N and O were made to travel only as interstitials. This sort missed its lab check, of activation energies in metals. Differences between guests in one metal were off by 0.41 eV, or 148% of their measured size. Differences between metals' self-diffusion were off by 0.50 eV, or 54% of their measured size. Most guests' measurements are of the triple product, which includes segregation, and were compared with the route's top over the guest in the perfect crystal. The median of three of our higher-energy boundaries stood for a polycrystal. Each was taken in its easiest direction, though a real polycrystal needs the harder ones too."], "members": [{"member": "Σ13 (31-40)[0001] symmetric tilt boundary", "r²SCAN": -1.94, "PBEsol": -1.99, "RPBE": -1.78}, {"member": "(10-11)[1-210] symmetric tilt boundary", "r²SCAN": -0.89, "PBEsol": -0.92, "RPBE": -0.81}, {"member": "(11-22)[1-100] symmetric tilt boundary", "r²SCAN": -0.77, "PBEsol": -0.75, "RPBE": -0.69}, {"member": "(10-13)[1-210] symmetric tilt boundary", "r²SCAN": -1.19, "PBEsol": -1.19, "RPBE": -1.08}, {"member": "(10-12)[1-210] symmetric tilt boundary", "r²SCAN": -1.46, "PBEsol": -1.5, "RPBE": -1.33}, {"member": "(11-21)[1-100] symmetric tilt boundary", "r²SCAN": -0.7, "PBEsol": -0.68, "RPBE": -0.65}, {"member": "(20-21)[1-210] symmetric tilt boundary", "r²SCAN": -1.82, "PBEsol": -1.95, "RPBE": -1.7}, {"member": "Σ7 (0001) twist boundary", "r²SCAN": -0.92, "PBEsol": -0.89, "RPBE": -0.84}, {"member": "Σ7 (21-30)[0001] symmetric tilt boundary", "r²SCAN": -2.03, "PBEsol": -2.1, "RPBE": -1.85}, {"member": "(11-23)[1-100] symmetric tilt boundary", "r²SCAN": -2.25, "PBEsol": -2.3, "RPBE": -2.06}, {"member": "(21-31) twin boundary", "r²SCAN": -2.48, "PBEsol": -2.61, "RPBE": -2.27}, {"member": "(11-24)[1-100] symmetric tilt boundary", "r²SCAN": -1.53, "PBEsol": -1.59, "RPBE": -1.4}], "agreement": {"margin": 0.05, "all methods": {"on_each_member's_sign": {"agree": 12, "disagree": 0}, "on_each_pair's_order": {"agree": 63, "disagree": 0, "too_close_to_tell": 3}}, "PBEsol against r²SCAN": {"on_each_member's_sign": {"agree": 12, "disagree": 0}, "on_each_pair's_order": {"agree": 64, "disagree": 0, "too_close_to_tell": 2}, "mean_difference": -0.0408, "mean_absolute_difference_as_percent_of_the_mean_size": 3.5, "mean_absolute_difference_in_changes_between_members_as_percent_of_their_mean_size": 8.6}, "RPBE against r²SCAN": {"on_each_member's_sign": {"agree": 12, "disagree": 0}, "on_each_pair's_order": {"agree": 64, "disagree": 0, "too_close_to_tell": 2}, "mean_difference": 0.127, "mean_absolute_difference_as_percent_of_the_mean_size": 8.5, "mean_absolute_difference_in_changes_between_members_as_percent_of_their_mean_size": 8.2}}}]}